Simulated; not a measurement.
{"property": "local vibrational modes of a defect", "host": "4H-SiC", "formula": "SiC", "defect": "F on a site of C paired with a vacancy of C", "symbol": "F_C–v_C", "charge": "+3", "space_group_of_the_host": "P6_3mc", "series": ["Local modes of F on a site of C paired with another defect, in 4H-SiC", "Local modes of F_C–v_C in 4H-SiC, by charge", "Local modes of F_C–v_C(+3) across hosts"], "method": "Every value is calculated by DFT, and not measured, in the plane-wave PAW program VASP 6.6.1, and is in the meta-GGA r²SCAN unless it's under another method's name. The cell has 96 sites, on the lattice of r²SCAN in our DFT code, with one mean-value k-point, a cutoff of 500 eV and the PAW files C_GW_new, F_GW_new and Si. Its charge has a uniform background, and its forces no correction for that. Each run began with a rough one in PBEsol, from neutral atoms, whose mismatch in charge can set off a BRMIX warning there. The form and spin that it starts from were the lowest at this charge in HSE06, in a search of many sites, shapes and spins in our DFT code, on an earlier build, in which this charge is stable for some Fermi levels. That leaves out states whose carrier spreads into the host's bands. Such a search misses a lower form in about 4% of cases. r²SCAN relaxed that start, and moved the light atom (F#1) by ±0.02 Å along three axes. The other force constants began as the perfect supercell's in r²SCAN, with guessed springs for new bonds. Those that a local mode needs were then calculated, by further moves along it, until at least 95% of it lay along calculated moves. That analysis is by our own code. To compare methods, the screened hybrid HSE06 and the GGAs PBEsol and RPBE were each set to relax the defect in that cell, and to move one light atom there along its stiffest axis. All keep that one lattice. Each method's own would change its values. There is no dispersion term, spin–orbit coupling, temperature or zero-point expansion of the lattice.", "lab_check": "For modes of heavier atoms, r²SCAN passed a check against 45 measured lines in semiconductors, with none in an oxide. It found no mode for one. Its harmonic values of the rest were 2.0% off on average and 9% at worst, and its changes between defects in one host were 8% off, with the right sign in 269 of the 270 that were over 3%. HSE06 was about 2% off, and PBEsol and RPBE 3 to 4% too low. Over both H and heavier atoms, 45 isotope shifts were 4.6% off. Most of the measured lines were read in abstracts, reviews and tables, and no mode in a gap of the host's bands was among them.", "known_error": "In 95 defects in oxides, nitrides and other crystals with wide gaps, a cell of about twice this size changed local modes by 0.5% on average and 2.6% at most, but for one that relaxed otherwise. A 2×2×2 k-mesh changed those of about 120 defects by 0.2% on average and 3% at most. Harder PAW files at 950 eV changed 115 defects' modes by 0.5% on average and 7% at most. Moving every atom changed three defects' by at most 0.2%. A mode near a band's edge can count as local in one cell and not in another, and one can be missed if it's weakly localised, above all in a gap, or if it lies mostly on a displaced neighbour. Under 1,000 cm⁻¹ HSE06's values, which come from its forces, are now and then rough. ", "definitions": "A local mode here lies outside the perfect crystal's phonon bands (over 1% above their top, or in a gap and 2.5% clear of them), and has at least 30% of its kinetic energy on the light atoms and their neighbours. The defect's other atoms may have modes of their own, which are given apart, and only where they were calculated and lie over 2% above the bands. The point group is that of the atoms within about 3 Å of the defect, to 0.05 Å. Modes that it makes degenerate are given as one, at their mean, since the cell's shape and its k-points can split them, and can lower the point group too. Wavenumbers are harmonic unless they're called anharmonic, and are for each element's commonest isotope. Whether a mode shows in infrared absorption or Raman scattering isn't calculated. A light atom's force constants and own wavenumbers are with every other atom held, along its three principal axes, and aren't lines of a spectrum. Its quartiles are those of the wavenumbers among which its kinetic energy along that axis is shared once all atoms move. Inside the host's bands these are rough, since they rest mostly on the perfect crystal's force constants, and are no sharp lines. A small v is a vacancy.", "structure_in_r²SCAN": {"shape": "One F lies 0.33 Å from a 4-fold site of C, with 3 Si at 1.84 to 2.32 Å. A 4-fold site of C is empty, 3.21 Å from the F. Of the host's other atoms, these have drawn together: Si–Si from 3.08 to 2.36 Å.", "point_group": "C1", "atoms_Å": {"F#1": "0.000 0.000 0.000", "Si#2": "-1.586 -0.790 0.479", "Si#3": "1.815 -0.831 0.479", "Si#4": "-0.256 0.001 -2.760"}, "largest_force_left_eV/Å": 0.007}, "electrons_in_r²SCAN": {"net_spin_μB": 0, "least_gap_within_one_spin_at_the_k_point_eV": 1.4, "energies_of_other_net_spins_above_it_unrelaxed_eV": {"2 μB": 1.09}}, "top_of_the_host's_phonon_bands_in_r²SCAN": "956 cm⁻¹, from the force constants of a perfect cell of 160 sites. Those lack the long-range field of the longest longitudinal optical waves, which may lie higher, or in a gap. Without that field a gap among the optical bands can also close, and a mode in it then isn't listed.", "local_modes": "In r²SCAN none was found about F#1, whose motion is shared among the host's own modes, or only weakly localised.", "light_atoms_in_r²SCAN": [{"atom": "F#1", "neighbours_Å": {"Si#2": 1.835, "Si#3": 2.052}, "angle_between_them_°": 122, "principal_axes": [{"axis": "-0.46 -0.36 0.81", "force_constant_eV/Å²": 6.82, "own_wavenumber_cm⁻¹": 312, "quartiles_cm⁻¹": [230, 300, 340]}, {"axis": "0.55 0.60 0.58", "force_constant_eV/Å²": 4.67, "own_wavenumber_cm⁻¹": 258, "quartiles_cm⁻¹": [210, 220, 250]}, {"axis": "0.69 -0.72 0.08", "force_constant_eV/Å²": 2.87, "own_wavenumber_cm⁻¹": 203, "quartiles_cm⁻¹": [110, 110, 230]}]}], "own_wavenumber_of_F#1_along_its_stiffest_axis": {"by_method_cm⁻¹": {"r²SCAN": 312, "HSE06": 315, "PBEsol": 281, "RPBE": 286}, "methods'_range_as_%_of_their_mean": 11.4}, "bonds_by_method_Å": {"F#1–Si#2": {"r²SCAN": 1.835, "HSE06": 1.834, "PBEsol": 1.887, "RPBE": 1.896}}, "host_crystal": {"primitive_cell_Å": ["3.0779 0.0000 0.0000", "-1.5390 2.6655 0.0000", "0.0000 0.0000 10.0772"], "supercell_matrices": {"96 sites": [[4, 2, 0], [-2, 2, 0], [1, 2, 1]]}}, "run_times": ["r²SCAN relaxation, force constants and local modes, in VASP, in the small cell (95 atoms): 978 s on 16 vCPUs (AMD EPYC).", "HSE06 relaxation and displacements, in VASP, in the small cell (95 atoms): 598 s on 32 vCPUs (AMD EPYC).", "PBEsol relaxation and displacements, in VASP, in the small cell (95 atoms): 217 s on 16 vCPUs (AMD EPYC).", "RPBE relaxation and displacements, in VASP, in the small cell (95 atoms): 394 s on 16 vCPUs (AMD EPYC).", "r²SCAN single point at another spin, in VASP, in the small cell (95 atoms): 95 s on 16 vCPUs (AMD EPYC)."]}